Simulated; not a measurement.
{"series": "Thermal ALD from Cu(P(CH3)3)(acac) and Al(CH3)2Cl and then H2", "what_changes": "the film or its face", "about": "These values are gathered from the members' own records, and the series may have further members that aren't given here. A pair of members is compared in the methods that have both. The methods disagree on it if two put it in opposite orders, each by more than any stated margin, and it's otherwise too close to tell if one is within that margin. Signs are counted likewise. A percentage is null where the mean size is within the margin. Agreement between methods doesn't show that they're right.", "quantities": [{"quantity": "the lowest temperature at which the film grows, limited or not, in K", "methods_and_checks": ["Our own mean-field simulations of thermal ALD on one face of the film, every 25 °C from 50 to 650 °C, with rate constants from plane-wave DFT: rev-vdW-DF2's structures and vibrations, and each functional's single points. Doses are 10 Pa of the precursor for 2 s and 100 Pa of each co-reactant for 10 s. optB88-vdW is close kin to rev-vdW-DF2, and RPBE has no dispersion, which can give a molecule a false barrier to landing. The model has only the film's own surface and buries free carbon only where a quantity says so, so it can miss the decomposition that ends a real window. It assumes that by-products never return, so that an uphill cycle can run, that a dose of Si or B limits itself, and that just one layer of a compound film can react in a cycle, and mixes freely. It also assumes that H and a co-reactant's own species don't crowd the precursor's, though in DFT's layers they do. Many windows rest on that, so a note gives rev-vdW-DF2's value with shared crowding where it differs. Each cycle has its own list of steps, whose choice can change a carbon-bearing precursor's growth hundreds of times, and decide whether there is any. A full layer can jam, since a step's products need their whole size in it, which can give a false lack of growth. Growth can be very sensitive to those sizes: making one residue 7% smaller cut one cycle's a hundredfold, and giving fragments that differ only in H their own sizes, in place of one, moved some onsets by over 200 K, in several functionals alike. Growth counts as the film's where it's near its composition, the precursor doesn't go on depositing with its residues, and no one foreign solid stays favoured, with over one atom a nm² of its foreign elements on the face, through all the doses (in unlimited growth, the precursor's) of the last cycle, or of most of the last ones where they swing. One usually is after some dose, so a real film may be impure. Growth doesn't count as self-limited where a longer dose of the precursor, or of a co-reactant with Al or Zn, was found to raise the deposit steeply, to several layers. All four functionals put every checked deposition from a halide, a carbonyl or RuO4 too far uphill, by about half of its enthalpy's mean size, so a lack of growth, or etching, may be false even where they agree. This model missed our pass mark against published processes (70% of each outcome right, and temperatures within 50 K, better than guessing their median and 75% in order). So did an earlier version, whose cases guided its changes. It ran at its own doses, on flat faces, and is fitted to no case, but wasn't built blind to any. Growth counted, self-limited or not, at any temperature that the paper tried, unless one foreign solid stayed favoured. The figures are rev-vdW-DF2's. Its new cases are too few for a pass. Of 6 processes that grew the metal, it grew it in 3, but all of those are just old cases with one more dose. In 6 that grew an oxide or a nitride, it grew no metal, but nothing else either. For 7 precursors, its temperatures of decomposition were a mean 219 K from the published ones (42% of the absolute temperature; +162 K with its sign), or 120 K (23%; +40 K) if their carbon can become graphite, against 85 K for guessing their median. Many of the published ones are only upper bounds, and one is disputed. On the old cases, which are no test of the changes, it grew the metal in 19 of the 24 that did (RPBE in 4, and rev-vdW-DF2 in 2 if every adsorbate crowds every other), and wrongly in 3 of the 11 that didn't. It was off by 78 K (16%; +58 K) in 18 lowest reported temperatures of growth, against 47 K for guessing, and by 267 K (50%; +255 K) in 8 of decomposition, or 126 K (24%; +37 K) with graphite, against 86 K. Temperatures outside 50 to 650 °C count as those ends, and without graphite 9 of the 15 precursors didn't decompose below 650 °C. Most of the processes that grew the metal burn the ligands of Ru, Rh or Ir, and none confirms the model's growth from a chloride, or of a silicide or an aluminide. The model also missed our pass mark on published processes for Co, Cu, Ni, Pt, W and four nitrides, with no silicide or aluminide among them. They were listed beforehand, but the model was then changed after runs on closely related cycles, and a few weren't calculated. In rev-vdW-DF2 it grew the metal in 13 of 15 that did (7 if every adsorbate crowds every other, and 4 in RPBE), though two of those were only a Cu precursor's own decomposition. The count stayed at 13 until more of nitrogen's steps were added, which made it 14, but that came after these results had been seen, so the gain is no test. It grew the metal in just 2 of 12 more that had been set aside as poorer tests. It grew a conducting nitride in 2 of 10 that did, and only from 450 °C. Of 28 that gave an oxide, another nitride or nothing, it wrongly grew the conductor in 11 (4 with that crowding), and nothing in 14. With O₂ or O₃ as the only co-reactant, all 12 processes of Co, Cu, Ni and W really gave oxides, but it gave the metal in 7. It was off by a mean 122 K (23% of the absolute temperature; +89 K with its sign) in 11 lowest reported temperatures of growth, most of all on the nitrides, against 79 K for guessing their median. In 11 temperatures of decomposition, many only bounds and none on Cu or Ni, it was off by 264 K (51%; +264 K), or 135 K (26%; +84 K) with graphite, against 66 K. Those figures count as 650 °C the 2 that didn't grow below that, and the 7 that didn't decompose (1 with graphite)."], "members": [{"member": "η₂-CuAl(001)", "note": "None up to 923 K in rev-vdW-DF2, r²SCAN+rVV10 and optB88-vdW. The cycles already deposit from 823 K in RPBE (solid Al2O3), and only the favouring of that solid keeps this from counting. How much of it would form wasn't calculated. Any metal from the precursor by itself grows at this compound face's rates, though it would soon cover the face, so such growth may be false. The precursor's carbon has no sink in the model's main runs, so any that stays shuts the face, and limits the growth by assumption. A lack of deposition by the precursor alone, or a window's upper end, is therefore no sign that it's stable. In the other limit, if its carbon can also become graphite with no barrier, which may be too easy, the precursor alone still stops up to 650 °C in rev-vdW-DF2. Other residues, or fragments that don't reach bare C, can still shut the face, so that is no sign of stability either. Near or below the simulated amounts of O*, DFT's layers rebuild the face or react, so their saturation is unsure, and a real face may go on reacting.", "RPBE": 873.0}, {"member": "θ-CuAl₂(001)", "note": "None up to 923 K in rev-vdW-DF2, r²SCAN+rVV10, optB88-vdW and RPBE. The cycles already deposit from 873 K in rev-vdW-DF2 (solid Al2O3) and 898 K in optB88-vdW (solid Al2O3), and only the favouring of that solid keeps this from counting. How much of it would form wasn't calculated. As the precursor lands, a ligand already lets go of much of its hold on the metal, so its binding includes that, and its first barriers aren't those of the whole molecule. Whether a search finds such a form is partly chance, and can make similar precursors' binding differ by over 2 eV. The precursor's carbon has no sink in the model's main runs, so any that stays shuts the face, and limits the growth by assumption. A lack of deposition by the precursor alone, or a window's upper end, is therefore no sign that it's stable. In the other limit, if its carbon can also become graphite with no barrier, which may be too easy, the precursor alone still stops up to 650 °C in rev-vdW-DF2. Other residues, or fragments that don't reach bare C, can still shut the face, so that is no sign of stability either. At 200 °C in rev-vdW-DF2 the cycles don't settle, but swing, and their mean is given. Such swings need the model's uniform layer, and may not be real. Near or below the simulated amounts of Cu* and O*, DFT's layers rebuild the face or react, so their saturation is unsure, and a real face may go on reacting."}, {"member": "θ-CuAl₂(101)", "note": "None up to 923 K in rev-vdW-DF2, r²SCAN+rVV10 and optB88-vdW. The cycles already deposit from 598 K in r²SCAN+rVV10 (solid Al2O3) and 798 K in RPBE (solid Al2O3), and only the favouring of that solid keeps this from counting. How much of it would form wasn't calculated. Any metal from the precursor by itself grows at this compound face's rates, though it would soon cover the face, so such growth may be false. As the precursor lands, a ligand already lets go of much of its hold on the metal, so its binding includes that, and its first barriers aren't those of the whole molecule. Whether a search finds such a form is partly chance, and can make similar precursors' binding differ by over 2 eV. The precursor's carbon has no sink in the model's main runs, so any that stays shuts the face, and limits the growth by assumption. A lack of deposition by the precursor alone, or a window's upper end, is therefore no sign that it's stable. In the other limit, if its carbon can also become graphite with no barrier, which may be too easy, the precursor alone still stops up to 650 °C in rev-vdW-DF2. Other residues, or fragments that don't reach bare C, can still shut the face, so that is no sign of stability either. At 225 °C in r²SCAN+rVV10 the cycles don't settle, but swing, and their mean is given. Such swings need the model's uniform layer, and may not be real. Near or below the simulated amounts of Cu* and O*, DFT's layers rebuild the face or react, so their saturation is unsure, and a real face may go on reacting.", "RPBE": 898.0}]}, {"quantity": "the lowest temperature at which the precursor by itself goes on depositing its metal, or a carbide, nitride, oxide or phosphide of it, in K", "methods_and_checks": ["Our own mean-field simulations of thermal ALD on one face of the film, every 25 °C from 50 to 650 °C, with rate constants from plane-wave DFT: rev-vdW-DF2's structures and vibrations, and each functional's single points. Doses are 10 Pa of the precursor for 2 s and 100 Pa of each co-reactant for 10 s. optB88-vdW is close kin to rev-vdW-DF2, and RPBE has no dispersion, which can give a molecule a false barrier to landing. The model has only the film's own surface and buries free carbon only where a quantity says so, so it can miss the decomposition that ends a real window. It assumes that by-products never return, so that an uphill cycle can run, that a dose of Si or B limits itself, and that just one layer of a compound film can react in a cycle, and mixes freely. It also assumes that H and a co-reactant's own species don't crowd the precursor's, though in DFT's layers they do. Many windows rest on that, so a note gives rev-vdW-DF2's value with shared crowding where it differs. Each cycle has its own list of steps, whose choice can change a carbon-bearing precursor's growth hundreds of times, and decide whether there is any. A full layer can jam, since a step's products need their whole size in it, which can give a false lack of growth. Growth can be very sensitive to those sizes: making one residue 7% smaller cut one cycle's a hundredfold, and giving fragments that differ only in H their own sizes, in place of one, moved some onsets by over 200 K, in several functionals alike. Growth counts as the film's where it's near its composition, the precursor doesn't go on depositing with its residues, and no one foreign solid stays favoured, with over one atom a nm² of its foreign elements on the face, through all the doses (in unlimited growth, the precursor's) of the last cycle, or of most of the last ones where they swing. One usually is after some dose, so a real film may be impure. Growth doesn't count as self-limited where a longer dose of the precursor, or of a co-reactant with Al or Zn, was found to raise the deposit steeply, to several layers. All four functionals put every checked deposition from a halide, a carbonyl or RuO4 too far uphill, by about half of its enthalpy's mean size, so a lack of growth, or etching, may be false even where they agree. This model missed our pass mark against published processes (70% of each outcome right, and temperatures within 50 K, better than guessing their median and 75% in order). So did an earlier version, whose cases guided its changes. It ran at its own doses, on flat faces, and is fitted to no case, but wasn't built blind to any. Growth counted, self-limited or not, at any temperature that the paper tried, unless one foreign solid stayed favoured. The figures are rev-vdW-DF2's. Its new cases are too few for a pass. Of 6 processes that grew the metal, it grew it in 3, but all of those are just old cases with one more dose. In 6 that grew an oxide or a nitride, it grew no metal, but nothing else either. For 7 precursors, its temperatures of decomposition were a mean 219 K from the published ones (42% of the absolute temperature; +162 K with its sign), or 120 K (23%; +40 K) if their carbon can become graphite, against 85 K for guessing their median. Many of the published ones are only upper bounds, and one is disputed. On the old cases, which are no test of the changes, it grew the metal in 19 of the 24 that did (RPBE in 4, and rev-vdW-DF2 in 2 if every adsorbate crowds every other), and wrongly in 3 of the 11 that didn't. It was off by 78 K (16%; +58 K) in 18 lowest reported temperatures of growth, against 47 K for guessing, and by 267 K (50%; +255 K) in 8 of decomposition, or 126 K (24%; +37 K) with graphite, against 86 K. Temperatures outside 50 to 650 °C count as those ends, and without graphite 9 of the 15 precursors didn't decompose below 650 °C. Most of the processes that grew the metal burn the ligands of Ru, Rh or Ir, and none confirms the model's growth from a chloride, or of a silicide or an aluminide. The model also missed our pass mark on published processes for Co, Cu, Ni, Pt, W and four nitrides, with no silicide or aluminide among them. They were listed beforehand, but the model was then changed after runs on closely related cycles, and a few weren't calculated. In rev-vdW-DF2 it grew the metal in 13 of 15 that did (7 if every adsorbate crowds every other, and 4 in RPBE), though two of those were only a Cu precursor's own decomposition. The count stayed at 13 until more of nitrogen's steps were added, which made it 14, but that came after these results had been seen, so the gain is no test. It grew the metal in just 2 of 12 more that had been set aside as poorer tests. It grew a conducting nitride in 2 of 10 that did, and only from 450 °C. Of 28 that gave an oxide, another nitride or nothing, it wrongly grew the conductor in 11 (4 with that crowding), and nothing in 14. With O₂ or O₃ as the only co-reactant, all 12 processes of Co, Cu, Ni and W really gave oxides, but it gave the metal in 7. It was off by a mean 122 K (23% of the absolute temperature; +89 K with its sign) in 11 lowest reported temperatures of growth, most of all on the nitrides, against 79 K for guessing their median. In 11 temperatures of decomposition, many only bounds and none on Cu or Ni, it was off by 264 K (51%; +264 K), or 135 K (26%; +84 K) with graphite, against 66 K. Those figures count as 650 °C the 2 that didn't grow below that, and the 7 that didn't decompose (1 with graphite)."], "members": [{"member": "η₂-CuAl(001)", "note": "No temperature can be given in rev-vdW-DF2, r²SCAN+rVV10 and optB88-vdW. Any metal from the precursor by itself grows at this compound face's rates, though it would soon cover the face, so such growth may be false. The precursor's carbon has no sink in the model's main runs, so any that stays shuts the face, and limits the growth by assumption. A lack of deposition by the precursor alone, or a window's upper end, is therefore no sign that it's stable. In the other limit, if its carbon can also become graphite with no barrier, which may be too easy, the precursor alone still stops up to 650 °C in rev-vdW-DF2. Other residues, or fragments that don't reach bare C, can still shut the face, so that is no sign of stability either. Near or below the simulated amounts of O*, DFT's layers rebuild the face or react, so their saturation is unsure, and a real face may go on reacting.", "RPBE": 898.0}, {"member": "θ-CuAl₂(001)", "note": "No temperature can be given in rev-vdW-DF2, r²SCAN+rVV10, optB88-vdW and RPBE. As the precursor lands, a ligand already lets go of much of its hold on the metal, so its binding includes that, and its first barriers aren't those of the whole molecule. Whether a search finds such a form is partly chance, and can make similar precursors' binding differ by over 2 eV. The precursor's carbon has no sink in the model's main runs, so any that stays shuts the face, and limits the growth by assumption. A lack of deposition by the precursor alone, or a window's upper end, is therefore no sign that it's stable. In the other limit, if its carbon can also become graphite with no barrier, which may be too easy, the precursor alone still stops up to 650 °C in rev-vdW-DF2. Other residues, or fragments that don't reach bare C, can still shut the face, so that is no sign of stability either. Near or below the simulated amounts of Cu* and O*, DFT's layers rebuild the face or react, so their saturation is unsure, and a real face may go on reacting."}, {"member": "θ-CuAl₂(101)", "note": "With shared crowding, 923 K. Any metal from the precursor by itself grows at this compound face's rates, though it would soon cover the face, so such growth may be false. As the precursor lands, a ligand already lets go of much of its hold on the metal, so its binding includes that, and its first barriers aren't those of the whole molecule. Whether a search finds such a form is partly chance, and can make similar precursors' binding differ by over 2 eV. The precursor's carbon has no sink in the model's main runs, so any that stays shuts the face, and limits the growth by assumption. A lack of deposition by the precursor alone, or a window's upper end, is therefore no sign that it's stable. In the other limit, if its carbon can also become graphite with no barrier, which may be too easy, the precursor alone still stops up to 650 °C in rev-vdW-DF2. Other residues, or fragments that don't reach bare C, can still shut the face, so that is no sign of stability either. Near or below the simulated amounts of Cu* and O*, DFT's layers rebuild the face or react, so their saturation is unsure, and a real face may go on reacting.", "rev-vdW-DF2": 848.0, "r²SCAN+rVV10": 923.0, "optB88-vdW": 873.0, "RPBE": 873.0}]}, {"quantity": "the lowest temperature at which one dose of the precursor by itself leaves a C atom a nm² in broken ligands, in K", "methods_and_checks": ["Our own mean-field simulations of thermal ALD on one face of the film, every 25 °C from 50 to 650 °C, with rate constants from plane-wave DFT: rev-vdW-DF2's structures and vibrations, and each functional's single points. Doses are 10 Pa of the precursor for 2 s and 100 Pa of each co-reactant for 10 s. optB88-vdW is close kin to rev-vdW-DF2, and RPBE has no dispersion, which can give a molecule a false barrier to landing. The model has only the film's own surface and buries free carbon only where a quantity says so, so it can miss the decomposition that ends a real window. It assumes that by-products never return, so that an uphill cycle can run, that a dose of Si or B limits itself, and that just one layer of a compound film can react in a cycle, and mixes freely. It also assumes that H and a co-reactant's own species don't crowd the precursor's, though in DFT's layers they do. Many windows rest on that, so a note gives rev-vdW-DF2's value with shared crowding where it differs. Each cycle has its own list of steps, whose choice can change a carbon-bearing precursor's growth hundreds of times, and decide whether there is any. A full layer can jam, since a step's products need their whole size in it, which can give a false lack of growth. Growth can be very sensitive to those sizes: making one residue 7% smaller cut one cycle's a hundredfold, and giving fragments that differ only in H their own sizes, in place of one, moved some onsets by over 200 K, in several functionals alike. Growth counts as the film's where it's near its composition, the precursor doesn't go on depositing with its residues, and no one foreign solid stays favoured, with over one atom a nm² of its foreign elements on the face, through all the doses (in unlimited growth, the precursor's) of the last cycle, or of most of the last ones where they swing. One usually is after some dose, so a real film may be impure. Growth doesn't count as self-limited where a longer dose of the precursor, or of a co-reactant with Al or Zn, was found to raise the deposit steeply, to several layers. All four functionals put every checked deposition from a halide, a carbonyl or RuO4 too far uphill, by about half of its enthalpy's mean size, so a lack of growth, or etching, may be false even where they agree. This model missed our pass mark against published processes (70% of each outcome right, and temperatures within 50 K, better than guessing their median and 75% in order). So did an earlier version, whose cases guided its changes. It ran at its own doses, on flat faces, and is fitted to no case, but wasn't built blind to any. Growth counted, self-limited or not, at any temperature that the paper tried, unless one foreign solid stayed favoured. The figures are rev-vdW-DF2's. Its new cases are too few for a pass. Of 6 processes that grew the metal, it grew it in 3, but all of those are just old cases with one more dose. In 6 that grew an oxide or a nitride, it grew no metal, but nothing else either. For 7 precursors, its temperatures of decomposition were a mean 219 K from the published ones (42% of the absolute temperature; +162 K with its sign), or 120 K (23%; +40 K) if their carbon can become graphite, against 85 K for guessing their median. Many of the published ones are only upper bounds, and one is disputed. On the old cases, which are no test of the changes, it grew the metal in 19 of the 24 that did (RPBE in 4, and rev-vdW-DF2 in 2 if every adsorbate crowds every other), and wrongly in 3 of the 11 that didn't. It was off by 78 K (16%; +58 K) in 18 lowest reported temperatures of growth, against 47 K for guessing, and by 267 K (50%; +255 K) in 8 of decomposition, or 126 K (24%; +37 K) with graphite, against 86 K. Temperatures outside 50 to 650 °C count as those ends, and without graphite 9 of the 15 precursors didn't decompose below 650 °C. Most of the processes that grew the metal burn the ligands of Ru, Rh or Ir, and none confirms the model's growth from a chloride, or of a silicide or an aluminide. The model also missed our pass mark on published processes for Co, Cu, Ni, Pt, W and four nitrides, with no silicide or aluminide among them. They were listed beforehand, but the model was then changed after runs on closely related cycles, and a few weren't calculated. In rev-vdW-DF2 it grew the metal in 13 of 15 that did (7 if every adsorbate crowds every other, and 4 in RPBE), though two of those were only a Cu precursor's own decomposition. The count stayed at 13 until more of nitrogen's steps were added, which made it 14, but that came after these results had been seen, so the gain is no test. It grew the metal in just 2 of 12 more that had been set aside as poorer tests. It grew a conducting nitride in 2 of 10 that did, and only from 450 °C. Of 28 that gave an oxide, another nitride or nothing, it wrongly grew the conductor in 11 (4 with that crowding), and nothing in 14. With O₂ or O₃ as the only co-reactant, all 12 processes of Co, Cu, Ni and W really gave oxides, but it gave the metal in 7. It was off by a mean 122 K (23% of the absolute temperature; +89 K with its sign) in 11 lowest reported temperatures of growth, most of all on the nitrides, against 79 K for guessing their median. In 11 temperatures of decomposition, many only bounds and none on Cu or Ni, it was off by 264 K (51%; +264 K), or 135 K (26%; +84 K) with graphite, against 66 K. Those figures count as 650 °C the 2 that didn't grow below that, and the 7 that didn't decompose (1 with graphite)."], "members": [{"member": "η₂-CuAl(001)", "note": "Perhaps lower in rev-vdW-DF2, r²SCAN+rVV10, optB88-vdW and RPBE. Any metal from the precursor by itself grows at this compound face's rates, though it would soon cover the face, so such growth may be false. The precursor's carbon has no sink in the model's main runs, so any that stays shuts the face, and limits the growth by assumption. A lack of deposition by the precursor alone, or a window's upper end, is therefore no sign that it's stable. In the other limit, if its carbon can also become graphite with no barrier, which may be too easy, the precursor alone still stops up to 650 °C in rev-vdW-DF2. Other residues, or fragments that don't reach bare C, can still shut the face, so that is no sign of stability either. Near or below the simulated amounts of O*, DFT's layers rebuild the face or react, so their saturation is unsure, and a real face may go on reacting.", "rev-vdW-DF2": 323.0, "r²SCAN+rVV10": 323.0, "optB88-vdW": 323.0, "RPBE": 323.0}, {"member": "θ-CuAl₂(001)", "note": "Perhaps lower in rev-vdW-DF2, r²SCAN+rVV10, optB88-vdW and RPBE. As the precursor lands, a ligand already lets go of much of its hold on the metal, so its binding includes that, and its first barriers aren't those of the whole molecule. Whether a search finds such a form is partly chance, and can make similar precursors' binding differ by over 2 eV. The precursor's carbon has no sink in the model's main runs, so any that stays shuts the face, and limits the growth by assumption. A lack of deposition by the precursor alone, or a window's upper end, is therefore no sign that it's stable. In the other limit, if its carbon can also become graphite with no barrier, which may be too easy, the precursor alone still stops up to 650 °C in rev-vdW-DF2. Other residues, or fragments that don't reach bare C, can still shut the face, so that is no sign of stability either. Near or below the simulated amounts of Cu* and O*, DFT's layers rebuild the face or react, so their saturation is unsure, and a real face may go on reacting.", "rev-vdW-DF2": 323.0, "r²SCAN+rVV10": 323.0, "optB88-vdW": 323.0, "RPBE": 323.0}, {"member": "θ-CuAl₂(101)", "note": "Perhaps lower in rev-vdW-DF2, r²SCAN+rVV10 and optB88-vdW. Any metal from the precursor by itself grows at this compound face's rates, though it would soon cover the face, so such growth may be false. As the precursor lands, a ligand already lets go of much of its hold on the metal, so its binding includes that, and its first barriers aren't those of the whole molecule. Whether a search finds such a form is partly chance, and can make similar precursors' binding differ by over 2 eV. The precursor's carbon has no sink in the model's main runs, so any that stays shuts the face, and limits the growth by assumption. A lack of deposition by the precursor alone, or a window's upper end, is therefore no sign that it's stable. In the other limit, if its carbon can also become graphite with no barrier, which may be too easy, the precursor alone still stops up to 650 °C in rev-vdW-DF2. Other residues, or fragments that don't reach bare C, can still shut the face, so that is no sign of stability either. Near or below the simulated amounts of Cu* and O*, DFT's layers rebuild the face or react, so their saturation is unsure, and a real face may go on reacting.", "rev-vdW-DF2": 323.0, "r²SCAN+rVV10": 323.0, "optB88-vdW": 323.0, "RPBE": 373.0}], "agreement": {"margin": 25.0, "all methods but RPBE": {"on_each_member's_sign": {"agree": 3, "disagree": 0}, "on_each_pair's_order": {"agree": 0, "disagree": 0, "too_close_to_tell": 3}}, "all methods": {"on_each_member's_sign": {"agree": 3, "disagree": 0}, "on_each_pair's_order": {"agree": 0, "disagree": 0, "too_close_to_tell": 3}}, "r²SCAN+rVV10 against rev-vdW-DF2": {"on_each_member's_sign": {"agree": 3, "disagree": 0}, "on_each_pair's_order": {"agree": 0, "disagree": 0, "too_close_to_tell": 3}, "mean_difference": 0.0, "mean_absolute_difference_as_percent_of_the_mean_size": 0.0, "mean_absolute_difference_in_changes_between_members_as_percent_of_their_mean_size": null}, "optB88-vdW against rev-vdW-DF2": {"on_each_member's_sign": {"agree": 3, "disagree": 0}, "on_each_pair's_order": {"agree": 0, "disagree": 0, "too_close_to_tell": 3}, "mean_difference": 0.0, "mean_absolute_difference_as_percent_of_the_mean_size": 0.0, "mean_absolute_difference_in_changes_between_members_as_percent_of_their_mean_size": null}, "RPBE against rev-vdW-DF2": {"on_each_member's_sign": {"agree": 3, "disagree": 0}, "on_each_pair's_order": {"agree": 0, "disagree": 0, "too_close_to_tell": 3}, "mean_difference": 16.7, "mean_absolute_difference_as_percent_of_the_mean_size": 5.2, "mean_absolute_difference_in_changes_between_members_as_percent_of_their_mean_size": null}}}, {"quantity": "the width of the film's window of self-limited growth up to 400 °C, in K (25 for each temperature in it)", "methods_and_checks": ["Our own mean-field simulations of thermal ALD on one face of the film, every 25 °C from 50 to 650 °C, with rate constants from plane-wave DFT: rev-vdW-DF2's structures and vibrations, and each functional's single points. Doses are 10 Pa of the precursor for 2 s and 100 Pa of each co-reactant for 10 s. optB88-vdW is close kin to rev-vdW-DF2, and RPBE has no dispersion, which can give a molecule a false barrier to landing. The model has only the film's own surface and buries free carbon only where a quantity says so, so it can miss the decomposition that ends a real window. It assumes that by-products never return, so that an uphill cycle can run, that a dose of Si or B limits itself, and that just one layer of a compound film can react in a cycle, and mixes freely. It also assumes that H and a co-reactant's own species don't crowd the precursor's, though in DFT's layers they do. Many windows rest on that, so a note gives rev-vdW-DF2's value with shared crowding where it differs. Each cycle has its own list of steps, whose choice can change a carbon-bearing precursor's growth hundreds of times, and decide whether there is any. A full layer can jam, since a step's products need their whole size in it, which can give a false lack of growth. Growth can be very sensitive to those sizes: making one residue 7% smaller cut one cycle's a hundredfold, and giving fragments that differ only in H their own sizes, in place of one, moved some onsets by over 200 K, in several functionals alike. Growth counts as the film's where it's near its composition, the precursor doesn't go on depositing with its residues, and no one foreign solid stays favoured, with over one atom a nm² of its foreign elements on the face, through all the doses (in unlimited growth, the precursor's) of the last cycle, or of most of the last ones where they swing. One usually is after some dose, so a real film may be impure. Growth doesn't count as self-limited where a longer dose of the precursor, or of a co-reactant with Al or Zn, was found to raise the deposit steeply, to several layers. All four functionals put every checked deposition from a halide, a carbonyl or RuO4 too far uphill, by about half of its enthalpy's mean size, so a lack of growth, or etching, may be false even where they agree. This model missed our pass mark against published processes (70% of each outcome right, and temperatures within 50 K, better than guessing their median and 75% in order). So did an earlier version, whose cases guided its changes. It ran at its own doses, on flat faces, and is fitted to no case, but wasn't built blind to any. Growth counted, self-limited or not, at any temperature that the paper tried, unless one foreign solid stayed favoured. The figures are rev-vdW-DF2's. Its new cases are too few for a pass. Of 6 processes that grew the metal, it grew it in 3, but all of those are just old cases with one more dose. In 6 that grew an oxide or a nitride, it grew no metal, but nothing else either. For 7 precursors, its temperatures of decomposition were a mean 219 K from the published ones (42% of the absolute temperature; +162 K with its sign), or 120 K (23%; +40 K) if their carbon can become graphite, against 85 K for guessing their median. Many of the published ones are only upper bounds, and one is disputed. On the old cases, which are no test of the changes, it grew the metal in 19 of the 24 that did (RPBE in 4, and rev-vdW-DF2 in 2 if every adsorbate crowds every other), and wrongly in 3 of the 11 that didn't. It was off by 78 K (16%; +58 K) in 18 lowest reported temperatures of growth, against 47 K for guessing, and by 267 K (50%; +255 K) in 8 of decomposition, or 126 K (24%; +37 K) with graphite, against 86 K. Temperatures outside 50 to 650 °C count as those ends, and without graphite 9 of the 15 precursors didn't decompose below 650 °C. Most of the processes that grew the metal burn the ligands of Ru, Rh or Ir, and none confirms the model's growth from a chloride, or of a silicide or an aluminide. The model also missed our pass mark on published processes for Co, Cu, Ni, Pt, W and four nitrides, with no silicide or aluminide among them. They were listed beforehand, but the model was then changed after runs on closely related cycles, and a few weren't calculated. In rev-vdW-DF2 it grew the metal in 13 of 15 that did (7 if every adsorbate crowds every other, and 4 in RPBE), though two of those were only a Cu precursor's own decomposition. The count stayed at 13 until more of nitrogen's steps were added, which made it 14, but that came after these results had been seen, so the gain is no test. It grew the metal in just 2 of 12 more that had been set aside as poorer tests. It grew a conducting nitride in 2 of 10 that did, and only from 450 °C. Of 28 that gave an oxide, another nitride or nothing, it wrongly grew the conductor in 11 (4 with that crowding), and nothing in 14. With O₂ or O₃ as the only co-reactant, all 12 processes of Co, Cu, Ni and W really gave oxides, but it gave the metal in 7. It was off by a mean 122 K (23% of the absolute temperature; +89 K with its sign) in 11 lowest reported temperatures of growth, most of all on the nitrides, against 79 K for guessing their median. In 11 temperatures of decomposition, many only bounds and none on Cu or Ni, it was off by 264 K (51%; +264 K), or 135 K (26%; +84 K) with graphite, against 66 K. Those figures count as 650 °C the 2 that didn't grow below that, and the 7 that didn't decompose (1 with graphite)."], "members": [{"member": "η₂-CuAl(001)", "note": "Any metal from the precursor by itself grows at this compound face's rates, though it would soon cover the face, so such growth may be false. The precursor's carbon has no sink in the model's main runs, so any that stays shuts the face, and limits the growth by assumption. A lack of deposition by the precursor alone, or a window's upper end, is therefore no sign that it's stable. In the other limit, if its carbon can also become graphite with no barrier, which may be too easy, the precursor alone still stops up to 650 °C in rev-vdW-DF2. Other residues, or fragments that don't reach bare C, can still shut the face, so that is no sign of stability either. Near or below the simulated amounts of O*, DFT's layers rebuild the face or react, so their saturation is unsure, and a real face may go on reacting.", "rev-vdW-DF2": 0.0, "r²SCAN+rVV10": 0.0, "optB88-vdW": 0.0, "RPBE": 0.0}, {"member": "θ-CuAl₂(001)", "note": "As the precursor lands, a ligand already lets go of much of its hold on the metal, so its binding includes that, and its first barriers aren't those of the whole molecule. Whether a search finds such a form is partly chance, and can make similar precursors' binding differ by over 2 eV. The precursor's carbon has no sink in the model's main runs, so any that stays shuts the face, and limits the growth by assumption. A lack of deposition by the precursor alone, or a window's upper end, is therefore no sign that it's stable. In the other limit, if its carbon can also become graphite with no barrier, which may be too easy, the precursor alone still stops up to 650 °C in rev-vdW-DF2. Other residues, or fragments that don't reach bare C, can still shut the face, so that is no sign of stability either. At 200 °C in rev-vdW-DF2 the cycles don't settle, but swing, and their mean is given. Such swings need the model's uniform layer, and may not be real. Near or below the simulated amounts of Cu* and O*, DFT's layers rebuild the face or react, so their saturation is unsure, and a real face may go on reacting.", "rev-vdW-DF2": 0.0, "r²SCAN+rVV10": 0.0, "optB88-vdW": 0.0, "RPBE": 0.0}, {"member": "θ-CuAl₂(101)", "note": "Any metal from the precursor by itself grows at this compound face's rates, though it would soon cover the face, so such growth may be false. As the precursor lands, a ligand already lets go of much of its hold on the metal, so its binding includes that, and its first barriers aren't those of the whole molecule. Whether a search finds such a form is partly chance, and can make similar precursors' binding differ by over 2 eV. The precursor's carbon has no sink in the model's main runs, so any that stays shuts the face, and limits the growth by assumption. A lack of deposition by the precursor alone, or a window's upper end, is therefore no sign that it's stable. In the other limit, if its carbon can also become graphite with no barrier, which may be too easy, the precursor alone still stops up to 650 °C in rev-vdW-DF2. Other residues, or fragments that don't reach bare C, can still shut the face, so that is no sign of stability either. At 225 °C in r²SCAN+rVV10 the cycles don't settle, but swing, and their mean is given. Such swings need the model's uniform layer, and may not be real. Near or below the simulated amounts of Cu* and O*, DFT's layers rebuild the face or react, so their saturation is unsure, and a real face may go on reacting.", "rev-vdW-DF2": 0.0, "r²SCAN+rVV10": 0.0, "optB88-vdW": 0.0, "RPBE": 0.0}], "agreement": {"margin": 25.0, "all methods but RPBE": {"on_each_member's_sign": {"agree": 0, "disagree": 0, "too_close_to_tell": 3}, "on_each_pair's_order": {"agree": 0, "disagree": 0, "too_close_to_tell": 3}}, "all methods": {"on_each_member's_sign": {"agree": 0, "disagree": 0, "too_close_to_tell": 3}, "on_each_pair's_order": {"agree": 0, "disagree": 0, "too_close_to_tell": 3}}, "r²SCAN+rVV10 against rev-vdW-DF2": {"on_each_member's_sign": {"agree": 0, "disagree": 0, "too_close_to_tell": 3}, "on_each_pair's_order": {"agree": 0, "disagree": 0, "too_close_to_tell": 3}, "mean_difference": 0.0, "mean_absolute_difference_as_percent_of_the_mean_size": null, "mean_absolute_difference_in_changes_between_members_as_percent_of_their_mean_size": null}, "optB88-vdW against rev-vdW-DF2": {"on_each_member's_sign": {"agree": 0, "disagree": 0, "too_close_to_tell": 3}, "on_each_pair's_order": {"agree": 0, "disagree": 0, "too_close_to_tell": 3}, "mean_difference": 0.0, "mean_absolute_difference_as_percent_of_the_mean_size": null, "mean_absolute_difference_in_changes_between_members_as_percent_of_their_mean_size": null}, "RPBE against rev-vdW-DF2": {"on_each_member's_sign": {"agree": 0, "disagree": 0, "too_close_to_tell": 3}, "on_each_pair's_order": {"agree": 0, "disagree": 0, "too_close_to_tell": 3}, "mean_difference": 0.0, "mean_absolute_difference_as_percent_of_the_mean_size": null, "mean_absolute_difference_in_changes_between_members_as_percent_of_their_mean_size": null}}}]}